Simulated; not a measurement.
{"title": "Diffusion of Na through Mo₂C, as an interstitial", "series": ["Guests in Mo₂C, between the sites", "Na in conducting carbides, between the sites"], "method": "Plane-wave PAW DFT in our DFT code, in a neutral periodic cell of the ideal crystal, of fixed size, at 0 K, with no zero-point energy or spin–orbit coupling. The learned potential PET-OMat-S 1.0 proposed starting structures, and gives none of the values. r²SCAN relaxed them with quicker settings: a 2×2×2 k-mesh, a smearing of 0.2 eV, coarser grids, larger cores for a host's late metals, and plane waves that fade out around 390 eV. r²SCAN's energies are single points at those structures, on a 6×6×5 mesh (interpolated from a coarser one) with that cutoff at 450 eV and a search for lower electronic and magnetic states, and are extrapolated from a smearing of 0.1 eV to none. PBEsol, RPBE and optB86b-vdW gave single points on the coarse mesh, with spin only where r²SCAN has moments and with those structures stretched to each one's own lattice, and take r²SCAN's correction for the mesh.", "search": "The potential found 16 forms and tried 42 paths between them. r²SCAN then made 17 relaxations, screened the saddles that could matter by single points, and made 7 climbing-image elastic bands, from bent starts. No saddle's vibrations were calculated. The search lets the guest push out a host atom that stays near, but adds no other defect to the ideal crystal. This is diffusion through the perfect lattice, while in a real film grain boundaries are often much faster.", "definitions": "The migration barrier is the highest saddle of the lowest path found on which the guest can travel without end, over the defect's lowest form. The highest saddle over the guest's own element is the solution energy plus the barrier. The guest comes from body-centred cubic Na. The host's formation energy takes its carbon from diamond. A relaxation volume is by how much the defect would swell the crystal at a fixed shape (which the bulk modulus also assumes), and directions are on the conventional cell's three axes.", "known_errors": "Interstitials' barriers in compounds haven't been checked against measurements. In tests, a final mesh 1.6 times as dense moved 9 barriers by 0.01 eV on average (0.4% of their size, and 0.03 eV at most), and 21 vacancies' formation energies by 0.03 eV on average (1.4% of their size, and 0.13 eV at most). Cells of twice the size moved 14 barriers by 0.09 eV on average (3.0% of their size, and 0.39 eV at most), and 12 vacancies' formation energies by 0.07 eV on average (2.3% of their size, and 0.29 eV at most). VASP in our DFT code's place moved 7 barriers by 0.01 eV on average (0.3% of their size, and 0.02 eV at most), and 4 vacancies' formation energies by 0.01 eV on average (0.3% of their size, and 0.02 eV at most). The search can miss a lower path or form. Of 53 routes that a test searched again, twice as hard and with other potentials, 4 ended with a saddle or a resting form over 0.1 eV lower, and 2 with one that much higher, by up to 23% of the barrier. ", "host": {"name": "Mo₂C", "structure": "anti-α-PbO₂ type", "space_group": "Pbcn (60)", "r²SCAN lattice constants, Å": [4.725, 6.052, 5.209], "r²SCAN bulk modulus, GPa": 308, "supercell": "144 sites, at least 12.05 Å from their images", "formation energy, eV per atom": {"r²SCAN": -0.17, "PBEsol": -0.2, "RPBE": -0.18, "optB86b-vdW": -0.19}, "r²SCAN mean Bader charges, e": {"Mo": 0.8, "C": -1.61}, "r²SCAN chemical potentials, in eV from the pure elements'": {"Mo-rich": {"Mo": 0.0, "C": -0.51}, "C-rich": {"Mo": -0.25, "C": 0.0}}}, "values": {"migration barrier, eV": {"r²SCAN": 0.8, "PBEsol": 0.84, "RPBE": 0.72, "optB86b-vdW": 0.84}, "solution energy, eV": {"r²SCAN": 6.44, "PBEsol": 6.7, "RPBE": 6.75, "optB86b-vdW": 6.42}, "highest saddle over the guest's own element, eV": {"r²SCAN": 7.24, "PBEsol": 7.54, "RPBE": 7.47, "optB86b-vdW": 7.26}, "directions": "That barrier is for travel along [0 0 1] or any equivalent.", "migration barrier in all three dimensions, eV": {"r²SCAN": 2.19, "PBEsol": 2.34, "RPBE": 2.1, "optB86b-vdW": 2.26}, "agreement": "r²SCAN, PBEsol, RPBE and optB86b-vdW put the migration barrier from 0.72 to 0.84 eV, a spread of 15% of r²SCAN's value."}, "rates": {"about": "Each is log₁₀ of a rate in s⁻¹, as ν exp(−E/kT) with that functional's energy. ν is 3.5 THz, the frequency in a sine-shaped well of the limiting hop's r²SCAN height, length and mass. That leaves out the entropy and the number of equivalent hops, which can add two or more decades, and an error of 0.1 eV is 0.75 decades at 400 °C.", "one interstitial's passages over the highest saddle": {"100 °C": {"r²SCAN": 1.7, "PBEsol": 1.2, "RPBE": 2.8, "optB86b-vdW": 1.3}, "400 °C": {"r²SCAN": 6.5, "PBEsol": 6.3, "RPBE": 7.1, "optB86b-vdW": 6.3}, "800 °C": {"r²SCAN": 8.8, "PBEsol": 8.6, "RPBE": 9.2, "optB86b-vdW": 8.6}}}, "the lowest form, in r²SCAN": {"form": "The guest lies off the sites, 1.8 Å from the nearest.", "guest's nearest atoms' distances, Å": {"Mo": [2.34, 2.34, 2.42, 2.43, 2.63, 2.63], "C": [2.36, 2.36, 2.42, 2.76, 2.76]}, "guest's Bader charge, e": 0.69, "guest's Bader volume, Å³": 5.5, "guest's moment, μB": 0.0, "relaxation volume, Å³": 12.9, "atoms around the guest (x y z from it, Å)": "Mo 1.56 -1.33 -1.13; Mo -1.56 -1.32 1.14; C 2.31 0.50 0.02; C -2.31 0.50 -0.01; C 0.00 -2.42 0.00; Mo -1.35 0.56 -1.94; Mo 1.34 0.56 1.94; Mo 1.27 2.13 -0.88; Mo -1.27 2.13 0.88; C 0.01 -0.98 -2.58; C -0.01 -0.98 2.58; Mo -1.18 -2.46 -1.70; Mo 1.18 -2.46 1.70"}, "the highest saddle, in r²SCAN": {"on a hop in which": "the guest moves 3.66 Å", "guest's nearest atoms' distances, Å": {"Mo": [2.24, 2.29, 2.55, 2.72, 2.85, 2.88], "C": [2.46, 2.63, 2.67, 2.77, 2.81]}, "guest's Bader charge, e": 0.7, "guest's Bader volume, Å³": 6.1, "guest's moment, μB": 0.0, "relaxation volume, Å³": 15.7, "atoms around the guest (x y z from it, Å)": "Mo 1.61 -1.19 -0.99; Mo -1.83 1.33 0.34; C 2.13 -0.57 1.08; Mo 1.01 0.98 2.13; C -0.24 -2.11 -1.55; C -0.15 2.44 1.08; Mo -1.52 -2.25 0.13; C 2.14 0.88 -1.51; C -2.54 -0.56 1.06; Mo 1.07 2.57 -0.62; Mo -1.38 -0.57 -2.47; Mo 1.05 -2.12 1.96; Mo -1.38 -0.55 2.78; C -2.60 0.92 -1.56; Mo 3.32 0.92 0.20; Mo 0.99 0.90 -3.21"}, "path": {"about": "Energies here are r²SCAN's with the quicker settings, over form A, which is the lowest with the final ones. These hops can be repeated without end, and each round advances the guest by 2.6 Å along [0 0 1] on average.", "forms": {"A": {"energy, eV": 0.0, "form": "The guest lies off the sites, 1.8 Å from the nearest."}}, "hops": [{"from": "A", "to": "A", "in which": "the guest moves 3.66 Å", "top, eV": 0.78}]}, "run_times": ["r²SCAN relaxation of the perfect supercell, in our DFT code (144 atoms): 133 s on 16 vCPUs (AMD EPYC).", "r²SCAN single points at the full cutoff, on the fine mesh with a search for lower electronic states, and on the coarse mesh, in our DFT code (144 atoms): 696 s on 32 vCPUs (AMD EPYC).", "single points in PBEsol, RPBE, optB86b-vdW, in our DFT code (144 atoms): 395 s on 8 vCPUs (AMD EPYC).", "relaxations of a reference crystal or molecule in each functional, in our DFT code, 8 runs (1 to 12 atoms): 5 to 66 s each on 8 vCPUs (AMD EPYC, Intel Xeon).", "a search for forms and paths with the learned potential PET-OMat-S 1.0, which only proposes structures (145 atoms): 1,214 s on 8 vCPUs (AMD EPYC).", "a stretch of the search for the lowest path, which is many r²SCAN relaxations and elastic bands, in our DFT code (145 atoms): 319 s on one H100.", "r²SCAN single points at the full cutoff, on the fine mesh with a search for lower electronic states, and on the coarse mesh, in our DFT code, 3 runs (145 atoms): 41 to 45 s each on one H100.", "single points in PBEsol, RPBE, optB86b-vdW, in our DFT code (145 atoms): 31 s on one H100."]}